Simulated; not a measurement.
{"property": "how strain changes a point defect's energies", "host": "β-Ga2O3", "formula": "Ga2O3", "defect": "Y on a site of Ga", "symbol": "Y_Ga", "method": "Plane-wave PAW DFT, in a supercell of 170 sites with one k-point away from Γ, Gaussian smearing of 0.01 eV and no symmetry, at 0 K and without vibrations, dispersion or spin–orbit coupling. Each charge starts from its own lowest site, structure and spin, which a search of many sites, rebonded shapes and random moves had found in r²SCAN and HSE06, without strain. HSE06 relaxed the atoms to 0.005 eV/Å without strain, and to 0.01 at each strain of the series. DD-r²SCAN and r²SCAN each moved the atoms again, without strain. Each method has its own lattice and elastic constants, and its cutoff's middle is 510 eV in HSE06, 570 eV in DD-r²SCAN and 570 eV in r²SCAN. DD-r²SCAN is a dielectric-dependent global hybrid on r²SCAN, whose 26.5% of exact exchange is the inverse of r²SCAN's optical permittivity. G₀W₀ gives only the slope of the host's gap, on r²SCAN's orbitals and lattice and among 4×2×2 k-points, and warned that its gap or screening isn't converged. Each relaxed cell was searched for lower electronic states. A strained one starts from the unstrained structure and magnetic order, so another form may come lower under strain. Dipoles come from the stress less the perfect supercell's, averaged over the defect's own symmetry.", "known_error": "Against measurements, and as a share of their mean size, HSE06 missed the volumes of 12 dopants in Si, Ge, GaAs and diamond by 20% on average, the pressure shifts of 16 levels in Si, Ge, GaAs and InP by 19%, and the traceless dipoles of 6 defects in Si and diamond by 26%, with every clear sign right. Most of those levels' shifts are largely the band's own. No other host was checked, and so no oxide or nitride.", "definitions": "Strain and stress are positive in tension. The conventional cell's a lies along x and its b in the plane of x and y, and tensors are listed as xx, yy, zz, yz, xz and xy. The elastic dipole is minus the formation energy's slope in the strain, with the atoms' chemical potentials fixed. The relaxation volume is that energy's slope in the pressure, where 1 Å³ is 6.24 meV/GPa. It's the crystal's change of volume at a fixed number of sites. An atom's listed neighbours are only its nearest, and may leave out bonds that are over about a tenth longer. Under biaxial strain the crystal is a film on the named plane with a free face, and under uniaxial stress a bar along the named direction with free sides, both by linear elasticity. The values hold only for the printed form and its copies under the host's symmetry. Any form on an unlike site or along an unlike bond wasn't strained, though it can lie close in energy and have slopes of the other sign.", "notes": [], "host_crystal": {"space_group": "C2/m", "a_b_c_Å": {"HSE06": [12.279, 3.042, 5.808], "DD-r²SCAN": [12.163, 3.017, 5.77], "r²SCAN": [12.256, 3.04, 5.809]}, "β_in_HSE06_degrees": 103.8, "volume_per_atom_Å3": {"HSE06": 10.53, "DD-r²SCAN": 10.28, "r²SCAN": 10.51}, "bulk_modulus_GPa": {"HSE06": 181, "DD-r²SCAN": 197, "r²SCAN": 181}, "elastic_constants_in_HSE06_GPa": {"C11": 246, "C12": 127, "C13": 135, "C15": -19, "C22": 357, "C23": 81, "C25": 14, "C33": 358, "C35": 8, "C44": 52, "C46": 18, "C55": 76, "C66": 99}, "band_gap_eV": {"HSE06": 4.19, "DD-r²SCAN": 5.74, "r²SCAN": 3.02}, "gap_under_pressure_meV_per_GPa": {"HSE06": 46.3, "DD-r²SCAN": 44.7, "r²SCAN": 45.0, "G₀W₀": 53.8}}, "states": [{"charge": 0, "net_spin_μB": 0, "structure_in_HSE06": {"point_group_within_0.1_Å": "m", "in_words": "One Y has 6 O at 2.14 to 2.29 Å, and lies on a site of Ga, which in the perfect crystal has 6 neighbours at a mean 2.00 Å.", "nearest_atoms_Å": ["Y 0.00 0.00 0.00", "O -2.12 0.00 -0.26", "O 0.44 1.76 -1.16", "O 0.44 -1.76 -1.15", "O 2.06 0.00 0.88", "O -0.11 -1.65 1.59", "O -0.12 1.65 1.59"]}, "Bader_charges_and_volumes_in_HSE06": "Y +2.26 e and 11.5 Å³; the perfect host's Ga +2.01 e and 7.7 Å³; the perfect host's O -1.34 e and 12.4 Å³", "elastic_dipole_eV": {"HSE06": [13.9, 17.1, 13.1, 0.0, 0.4, 0.0], "DD-r²SCAN": [15.0, 18.8, 14.1, 0.0, 0.3, 0.0], "r²SCAN": [13.8, 17.3, 12.8, 0.0, 0.1, 0.0]}, "relaxation_volume_Å3": {"HSE06": 12.9, "DD-r²SCAN": 12.9, "r²SCAN": 12.9}, "slopes_of_the_formation_energy": {"meV_per_%_of_biaxial_strain": {"(0 0 1)": {"HSE06": -231, "DD-r²SCAN": -250, "r²SCAN": -231}}, "meV_per_%_of_strain_under_uniaxial_stress": {"[1 0 0]": {"HSE06": -48, "DD-r²SCAN": -51, "r²SCAN": -46}}}}], "agreement_of_the_methods": "Each of the defect's volumes and slopes has 3 methods. Of the 3 that aren't close to zero, they agree on every sign, and their range is a median 8% of the largest size.", "series_in_HSE06": {"hydrostatic_pressure": {"volume_change_%": [-1.5, 0.0, 1.5], "pressure_GPa": [2.8, 0.0, -2.63], "band_gap_eV": [4.316, 4.19, 4.065], "charge_0": {"change_in_formation_energy_meV": [220, 0, -217], "mean_distance_from_Y_to_its_6_nearest_O_Å": [2.204, 2.211, 2.219]}}, "biaxial_strain_on_(0 0 1)": {"strain_%": [-2.0, -1.0, 0.0, 1.0, 2.0], "stress_GPa": [-7.17, -3.62, 0.0, 3.62, 7.17], "volume_change_per_unit_strain": 1.39, "band_gap_eV": [4.386, 4.293, 4.19, 4.038, 3.861], "charge_0": {"change_in_formation_energy_meV": [452, 230, 0, -232, -463], "mean_distance_from_Y_to_its_6_nearest_O_Å": [2.194, 2.202, 2.211, 2.22, 2.23]}}, "uniaxial_stress_along_[1 0 0]": {"strain_%": [-1.0, 0.0, 1.0], "stress_GPa": [-1.6, 0.0, 1.59], "volume_change_per_unit_strain": 0.39, "band_gap_eV": [4.221, 4.19, 4.157], "charge_0": {"change_in_formation_energy_meV": [48, 0, -48], "mean_distance_from_Y_to_its_6_nearest_O_Å": [2.21, 2.211, 2.213]}}}, "run_times": ["HSE06 relaxation and search for lower states of the perfect supercell, in the DFT code (170 atoms): 29 s on one H200.", "HSE06 relaxation and search for lower states, in the DFT code (170 atoms): 30 s on one H200.", "HSE06 relaxations and searches for lower states under strain of the perfect supercell, in the DFT code, 2 runs (170 atoms): 53 to 57 s each on one H200.", "HSE06 relaxations and searches for lower states under strain of the perfect supercell, in the DFT code (170 atoms): 91 s on one H100.", "HSE06 relaxations and searches for lower states under strain, in the DFT code (170 atoms): 171 s on one H200.", "DD-r²SCAN relaxation and search for lower states of the perfect supercell, in the DFT code (170 atoms): 42 s on one H200.", "DD-r²SCAN relaxation and search for lower states, in the DFT code (170 atoms): 54 s on one H200.", "r²SCAN relaxation and search for lower states of the perfect supercell, in the DFT code (170 atoms): 139 s on 8 vCPUs (AMD EPYC).", "r²SCAN relaxation and search for lower states, in the DFT code (170 atoms): 252 s on 8 vCPUs (Intel Xeon)."]}